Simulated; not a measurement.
{"material": "Fm-3m Mg₂Ge(111) on Fm-3m BaO(100)", "family": "junctions of semiconductors and insulators", "design": {"substrate": "BaO", "film": "Mg2Ge", "fit": 1}, "method": "One abrupt interface between two stoichiometric slabs in vacuum, at 0 K, with the film strained to the substrate. Indices are on the axes of each space group's standard setting. Each crystal was relaxed beforehand in r²SCAN+rVV10 in VASP. The learned potential PET-MAD ranked its faces and endings, and with D3 chose the arrangement, and but for magnetic metals and some other magnets set the film's thinning and inner displacements and each slab's far face, which DFT holds as they are. r²SCAN+rVV10 in our DFT code (PAW, 480 eV, dipole correction) relaxed up to 6 Å on each side of the interface, and the same atoms of each slab alone, for up to three pairs of endings. The values are those of the pair with the highest work of separation less the cost of its two cuts, which is the potential's less what the bare slabs gain in DFT. Band edges are those of the unstrained bulk crystals in HSE06, plus any spin–orbit shift from r²SCAN in VASP, lined up by the atoms' potentials in each slab's middle, and followed to the interface along any field there.", "check_against_measurements": {"summary": "The valence offsets were compared with published measurements on 103 pairs, whatever face was measured, and the conduction offsets on 40, many of them derived from measured gaps. They were 0.91 and 0.93 eV off (root mean square). Half of the valence offsets were within 0.38 eV, but 19 missed by over 1 eV, and the worst by 3.9 eV. Sorted afterwards, those with a face that is said to be made neutral by a partly filled plane, or with a warning of a field, did no better than predicting no change, and those with a gap of over 6 eV were about 1.2 eV off. The work and the dipole are unchecked. About a fifth of the library was added after this comparison: most of its magnets, ordered alloys and semimetals, every crystal of over 24 atoms, and those with Pr, Nd or a noble gas.", "properties": {"valence offset": {"bar": "missed, with a mean error in a change of 0.92 eV, against a bar of 0.35 and 1.76 for predicting no change", "least_change_taken_as_resolved": "0.95 eV"}, "conduction offset": {"bar": "missed, with a mean error in a change of 0.70 eV, against a bar of 0.35 and 1.42 for predicting no change", "least_change_taken_as_resolved": "0.95 eV"}}}, "known_limit": "Our DFT code often warns that a k-mesh, which is shifted off Γ, lacks the crystal's symmetry. For 107 bulk crystals with that warning, the HSE06 gaps were within 0.1 eV of VASP's. Its effect on the slabs is untested.", "warnings": ["Nothing tests how far the two crystals would react in time, or whether this interface could be grown. Other faces, endings or oxygen contents can give very different values."], "caution": "Some of these results are doubtful; see the notes after them.", "substrate": {"formula": "BaO", "space_group": "Fm-3m", "lattice_lengths_A": [5.516, 5.516, 5.516], "face": "(100)", "cells_in_the_ending": 1, "outer_planes_before_relaxing": "BaO, BaO at 2.8 Å", "on_the_relaxed_bare_face": "each element's outermost atom lies at a depth of 0.0 Å for Ba and 0.1 Å for O", "hse06_gap_eV": 3.23, "r2scan_rvv10_gap_without_spin_orbit_coupling_eV": 2.27, "spin_orbit_coupling_included": true, "bare_ionisation_energy_eV": 4.07, "bare_electron_affinity_eV": 0.84}, "film": {"formula": "Mg2Ge", "space_group": "Fm-3m", "lattice_lengths_A": [6.343, 6.343, 6.343], "face": "(111)", "cells_in_the_ending": 1, "outer_planes_before_relaxing": "Mg, Ge at 0.9 Å, Mg at 1.8 Å", "on_the_relaxed_bare_face": "each element's outermost atom lies at a depth of 0.0 Å for Mg and 0.7 Å for Ge", "note": "The lattice lengths are the unstrained crystal's, and the bare levels the strained film's.", "hse06_gap_eV": 0.42, "r2scan_rvv10_gap_without_spin_orbit_coupling_eV": 0.39, "spin_orbit_coupling_included": true, "bare_ionisation_energy_eV": 3.31, "bare_electron_affinity_eV": 2.89}, "fit": "7 cells of Mg₂Ge(111) on 8 of BaO(100), with [1-21] along [011], in 121.7 Å² and 259 atoms; the film is strained by +0.4% and −0.6% in the plane and +0.2% along its normal", "values": {"valence_offset_eV": 3.06, "conduction_offset_eV": 0.26, "work_of_separation_J_per_m2": 0.99, "shortest_distance_across_A": 1.99, "interface_dipole_eV": 2.3, "alignment": "staggered (type II), with the lower conduction edge in BaO and the higher valence edge in Mg₂Ge"}, "standard_errors": {"valence_offset_eV": 0.2, "conduction_offset_eV": 0.2, "interface_dipole_eV": 0.2}, "definitions": {"valence_offset_eV": "The film's valence edge less the substrate's.", "conduction_offset_eV": "The film's conduction edge less the substrate's.", "work_of_separation_J_per_m2": "The energy to part the interface into two relaxed slabs, with the film still strained.", "shortest_distance_across_A": "The shortest distance between an atom of the substrate and one of the film.", "interface_dipole_eV": "How far joining raises the film's levels against the substrate's, from where a common vacuum level puts them.", "standard_errors": "Rough allowances for tied endings, a field in a slab, charge in r²SCAN's bands or a semimetal's gap on the k-mesh. They aren't statistical, and leave out the method's own error."}, "search": ["the learned potential PET-MAD, with D3's dispersion, relaxed 32 placings, and has a work of separation of 1.18 J/m² for this one", "BaO ends, before relaxing and in one cell of its face, in BaO, BaO at 2.8 Å", "Mg₂Ge ends, before relaxing and in one cell of its face, in Mg, Ge at 0.9 Å, Mg at 1.8 Å"], "other_endings": [], "bonding": "shortest distance across 1.99 Å (Mg–O, the film's atom first); contacts within 1.17 times their covalent radii and 0.7 Å of both atoms' shortest: Mg–O 4.9 per nm² at 1.99–2.06 Å, Ge–Ba 7.4 per nm² at 3.33–3.71 Å, Mg–Ba 2.5 per nm² at 3.52–4.16 Å", "structure": {"cell_A": [[-7.801, 0.0, 0.0], [-3.901, -15.603, 0.0], [0.0, 0.0, 56.0]], "symbols": "Ba O Ba O Ba O Ba O Ba O Ba O Ba O Ba O Ba O Ba O Ba O Ba O Ba O Ba O Ba O Ba O Ba O Ba O Ba O Ba O Ba O Ba O Ba O Ba O Ba O Ba O Ba O Ba O Ba O Ba O Ba O Ba O Ba O Ba O Ba O Ba O Ba O Ba O Ba O Ba O Ba O Ba O Ba O Ba O Ba O Ba O Ba O Ba O Ba O Ba O Ba O Ba O Ba O Ba O Ba O Ba O Mg Ge Mg Mg Ge Mg Mg Ge Mg Mg Ge Mg Mg Ge Mg Mg Ge Mg Mg Ge Mg Mg Ge Mg Mg Ge Mg Mg Ge Mg Mg Ge Mg Mg Ge Mg Mg Ge Mg Mg Ge Mg Mg Ge Mg Mg Ge Mg Mg Ge Mg Mg Ge Mg Mg Ge Mg Mg Ge Mg Mg Ge Mg Mg Ge Mg Mg Ge Mg Mg Ge Mg Mg Ge Mg Mg Ge Mg Mg Ge Mg Mg Ge Mg Mg Ge Mg Mg Ge Mg Mg Ge Mg Mg Ge Mg Mg Ge Mg Mg Ge Mg Mg Ge Mg Mg Ge Mg Mg Ge Mg Mg Ge Mg Mg Ge Mg Mg Ge Mg Mg Ge Mg Mg Ge Mg Mg Ge Mg Mg Ge Mg Mg Ge Mg Mg Ge Mg Mg Ge Mg Mg Ge Mg Mg Ge Mg", "substrate_atoms": 112, "positions_from_the_learned_potential_A": [[-7.8, -7.8, 6.68], [-5.86, -9.76, 6.82], [-5.85, -9.75, 9.41], [-7.81, -7.8, 9.35], [-7.8, -7.8, 12.19], [-5.85, -9.75, 12.19], [-5.85, -9.75, 14.95], [-7.8, -7.8, 14.95], [-7.8, -7.8, 17.71], [-5.85, -9.75, 17.71], [-5.86, -9.7, 20.45], [-7.85, -7.85, 20.48], [-7.85, -11.79, 23.14], [-5.93, -9.58, 23.33], [-7.8, -3.9, 6.68], [-5.86, -5.86, 6.82], [-5.85, -5.85, 9.41], [-7.81, -3.9, 9.35], [-7.8, -3.9, 12.19], [-5.85, -5.85, 12.19], [-5.85, -5.85, 14.95], [-7.8, -3.9, 14.95], [-7.8, -3.9, 17.71], [-5.85, -5.85, 17.71], [-5.8, -5.81, 20.42], [-7.87, -3.91, 20.51], [-7.81, -7.69, 23.12], [-5.83, -5.86, 22.92], [-0.0, -0.0, 6.68], [-5.86, -1.96, 6.82], [-5.85, -1.95, 9.41], [-3.91, -15.6, 9.35], [-7.8, -0.0, 12.19], [-5.85, -1.95, 12.19], [-5.85, -1.95, 14.95], [-7.8, -0.0, 14.95], [-7.8, -0.0, 17.71], [-5.85, -1.95, 17.71], [-5.8, -2.0, 20.42], [-3.95, -15.55, 20.49], [-7.63, -3.91, 23.28], [-5.84, -1.93, 22.92], [-3.9, -7.8, 6.68], [-9.76, -9.76, 6.82], [-9.75, -9.75, 9.41], [-3.91, -7.8, 9.35], [-3.9, -7.8, 12.19], [-9.75, -9.75, 12.19], [-9.75, -9.75, 14.95], [-3.9, -7.8, 14.95], [-3.9, -7.8, 17.71], [-9.75, -9.75, 17.71], [-9.76, -9.74, 20.44], [-3.86, -7.84, 20.59], [-3.94, -11.62, 23.14], [-9.73, -9.96, 23.45], [-3.9, -3.9, 6.68], [-1.96, -5.86, 6.82], [-1.95, -5.85, 9.41], [-3.91, -3.9, 9.35], [-3.9, -3.9, 12.19], [-1.95, -5.85, 12.19], [-1.95, -5.85, 14.95], [-3.9, -3.9, 14.95], [-3.9, -3.9, 17.71], [-1.95, -5.85, 17.71], [-1.94, -5.82, 20.45], [-3.81, -3.9, 20.54], [-3.92, -7.66, 23.33], [-1.9, -5.86, 23.52], [-3.9, -0.0, 6.68], [-1.96, -1.96, 6.82], [-1.95, -1.95, 9.41], [-7.81, -15.6, 9.35], [-3.9, -0.0, 12.19], [-1.95, -1.95, 12.19], [-1.95, -1.95, 14.95], [-3.9, -0.0, 14.95], [-3.9, -0.0, 17.71], [-1.95, -1.95, 17.71], [-1.95, -1.99, 20.46], [-7.76, -15.57, 20.59], [-3.91, -3.91, 23.45], [-1.9, -1.94, 23.52], [-7.8, -11.7, 6.68], [-5.86, -13.66, 6.82], [-5.85, -13.65, 9.41], [-7.81, -11.7, 9.35], [-7.8, -11.7, 12.19], [-5.85, -13.65, 12.19], [-5.85, -13.65, 14.95], [-7.8, -11.7, 14.95], [-7.8, -11.7, 17.71], [-5.85, -13.65, 17.71], [-5.86, -13.66, 20.44], [-7.82, -11.72, 20.52], [-3.93, -0.17, 23.33], [-5.83, -13.43, 23.46], [-3.9, -11.7, 6.68], [-9.76, -13.66, 6.82], [-9.75, -13.65, 9.41], [-3.91, -11.7, 9.35], [-3.9, -11.7, 12.19], [-9.75, -13.65, 12.19], [-9.75, -13.65, 14.95], [-3.9, -11.7, 14.95], [-3.9, -11.7, 17.71], [-9.75, -13.65, 17.71], [-9.76, -13.71, 20.45], [-3.92, -11.68, 20.53], [-7.81, -0.12, 23.12], [-9.83, -13.83, 23.34], [-3.03, -8.35, 49.32], [-8.23, -8.36, 48.62], [-9.53, -10.58, 47.62], [-8.22, -8.36, 45.82], [-9.53, -10.58, 44.88], [-3.03, -8.35, 43.98], [-9.53, -10.58, 42.15], [-3.03, -8.35, 41.23], [-8.23, -8.35, 40.31], [-3.03, -8.35, 38.48], [-8.23, -8.35, 37.56], [-9.53, -10.58, 36.64], [-8.23, -8.35, 34.81], [-9.53, -10.58, 33.89], [-3.03, -8.35, 32.98], [-9.53, -10.58, 31.14], [-3.04, -8.36, 30.23], [-8.28, -8.34, 29.28], [-3.17, -8.36, 27.43], [-8.27, -8.35, 26.53], [-9.68, -10.24, 25.44], [-6.93, -10.58, 49.32], [-4.33, -10.59, 48.62], [-5.63, -12.81, 47.62], [-4.32, -10.58, 45.82], [-5.63, -12.81, 44.88], [-6.93, -10.58, 43.98], [-5.63, -12.81, 42.15], [-6.93, -10.58, 41.23], [-4.33, -10.58, 40.31], [-6.93, -10.58, 38.48], [-4.33, -10.58, 37.56], [-5.63, -12.81, 36.64], [-4.33, -10.58, 34.81], [-5.63, -12.81, 33.89], [-6.93, -10.58, 32.98], [-5.63, -12.81, 31.14], [-6.94, -10.58, 30.27], [-4.35, -10.58, 29.31], [-6.99, -10.61, 27.6], [-4.35, -10.72, 26.57], [-5.78, -13.15, 25.44], [-6.93, -15.04, 49.32], [-4.33, -15.04, 48.62], [-1.73, -1.67, 47.62], [-4.32, -15.04, 45.82], [-1.73, -1.67, 44.88], [-6.93, -15.04, 43.98], [-1.73, -1.67, 42.15], [-6.93, -15.04, 41.23], [-4.33, -15.04, 40.31], [-6.93, -15.04, 38.48], [-4.33, -15.04, 37.56], [-1.73, -1.67, 36.64], [-4.33, -15.04, 34.81], [-1.73, -1.67, 33.89], [-6.93, -15.04, 32.98], [-1.73, -1.67, 31.14], [-6.94, -15.04, 30.23], [-4.38, -15.05, 29.28], [-7.06, -15.03, 27.44], [-4.38, -15.05, 26.53], [-1.76, -1.81, 25.53], [-10.83, -12.81, 49.32], [-8.23, -12.81, 48.62], [-9.53, -15.04, 47.62], [-8.22, -12.81, 45.82], [-9.53, -15.04, 44.88], [-10.83, -12.81, 43.98], [-9.53, -15.04, 42.15], [-10.83, -12.81, 41.23], [-8.23, -12.81, 40.31], [-10.83, -12.81, 38.48], [-8.23, -12.81, 37.56], [-9.53, -15.04, 36.64], [-8.23, -12.81, 34.81], [-9.53, -15.04, 33.89], [-10.83, -12.81, 32.98], [-9.53, -15.04, 31.14], [-10.84, -12.81, 30.27], [-8.25, -12.82, 29.31], [-10.89, -12.79, 27.6], [-8.25, -12.67, 26.57], [-9.94, -14.08, 25.28], [-3.03, -3.9, 49.32], [-8.23, -3.9, 48.62], [-1.73, -6.13, 47.62], [-8.22, -3.9, 45.82], [-1.73, -6.13, 44.88], [-3.03, -3.9, 43.98], [-1.73, -6.13, 42.15], [-3.03, -3.9, 41.23], [-8.23, -3.9, 40.31], [-3.03, -3.9, 38.48], [-8.23, -3.9, 37.56], [-1.73, -6.13, 36.64], [-8.23, -3.9, 34.81], [-1.73, -6.13, 33.89], [-3.03, -3.9, 32.98], [-1.73, -6.13, 31.14], [-3.01, -3.9, 30.29], [-8.16, -3.9, 29.3], [-2.86, -3.9, 27.56], [-8.17, -3.9, 26.61], [-1.76, -5.99, 25.53], [-6.93, -1.67, 49.32], [-4.33, -1.67, 48.62], [-5.63, -3.9, 47.62], [-4.32, -1.67, 45.82], [-5.63, -3.9, 44.88], [-6.93, -1.67, 43.98], [-5.63, -3.9, 42.15], [-6.93, -1.67, 41.23], [-4.33, -1.67, 40.31], [-6.93, -1.67, 38.48], [-4.33, -1.67, 37.56], [-5.63, -3.9, 36.64], [-4.33, -1.67, 34.81], [-5.63, -3.9, 33.89], [-6.93, -1.67, 32.98], [-5.63, -3.9, 31.14], [-6.92, -1.65, 30.23], [-4.31, -1.7, 29.26], [-6.88, -1.46, 27.37], [-4.27, -1.67, 26.53], [-5.58, -3.9, 26.6], [-6.93, -6.13, 49.32], [-4.33, -6.13, 48.62], [-5.63, -8.36, 47.62], [-4.32, -6.13, 45.82], [-5.63, -8.35, 44.88], [-6.93, -6.13, 43.98], [-5.63, -8.35, 42.15], [-6.93, -6.13, 41.23], [-4.33, -6.13, 40.31], [-6.93, -6.13, 38.48], [-4.33, -6.13, 37.56], [-5.63, -8.35, 36.64], [-4.33, -6.13, 34.81], [-5.63, -8.35, 33.89], [-6.93, -6.13, 32.98], [-5.63, -8.35, 31.14], [-6.92, -6.14, 30.23], [-4.31, -6.09, 29.26], [-6.88, -6.33, 27.38], [-4.27, -6.12, 26.54], [-6.05, -9.34, 25.27]], "relaxed_positions_A": [[-7.8, -7.8, 6.68], [-5.86, -9.76, 6.82], [-5.85, -9.75, 9.41], [-7.81, -7.8, 9.35], [-7.8, -7.8, 12.19], [-5.85, -9.75, 12.19], [-5.85, -9.75, 14.95], [-7.8, -7.8, 14.95], [-7.8, -7.8, 17.71], [-5.85, -9.75, 17.71], [-5.84, -9.69, 20.49], [-7.84, -7.86, 20.44], [-7.81, -11.73, 23.18], [-5.92, -9.54, 23.31], [-7.8, -3.9, 6.68], [-5.86, -5.86, 6.82], [-5.85, -5.85, 9.41], [-7.81, -3.9, 9.35], [-7.8, -3.9, 12.19], [-5.85, -5.85, 12.19], [-5.85, -5.85, 14.95], [-7.8, -3.9, 14.95], [-7.8, -3.9, 17.71], [-5.85, -5.85, 17.71], [-5.78, -5.8, 20.41], [-7.86, -3.9, 20.46], [-7.8, -7.66, 23.12], [-5.83, -5.88, 22.87], [-0.0, -0.0, 6.68], [-5.86, -1.96, 6.82], [-5.85, -1.95, 9.41], [-3.91, -15.6, 9.35], [-7.8, 0.0, 12.19], [-5.85, -1.95, 12.19], [-5.85, -1.95, 14.95], [-7.8, 0.0, 14.95], [-7.8, 0.0, 17.71], [-5.85, -1.95, 17.71], [-5.78, -2.0, 20.41], [-3.94, -15.55, 20.44], [-7.59, -3.9, 23.31], [-5.83, -1.93, 22.87], [-3.9, -7.8, 6.68], [-9.76, -9.76, 6.82], [-9.75, -9.75, 9.41], [-3.91, -7.8, 9.35], [-3.9, -7.8, 12.19], [-9.75, -9.75, 12.19], [-9.75, -9.75, 14.95], [-3.9, -7.8, 14.95], [-3.9, -7.8, 17.71], [-9.75, -9.75, 17.71], [-9.76, -9.74, 20.48], [-3.85, -7.84, 20.53], [-3.9, -11.68, 23.18], [-9.75, -9.97, 23.4], [-3.9, -3.9, 6.68], [-1.96, -5.86, 6.82], [-1.95, -5.85, 9.41], [-3.91, -3.9, 9.35], [-3.9, -3.9, 12.19], [-1.95, -5.85, 12.19], [-1.95, -5.85, 14.95], [-3.9, -3.9, 14.95], [-3.9, -3.9, 17.71], [-1.95, -5.85, 17.71], [-1.94, -5.81, 20.5], [-3.79, -3.9, 20.45], [-3.9, -7.66, 23.36], [-1.89, -5.84, 23.47], [-3.9, -0.0, 6.68], [-1.96, -1.96, 6.82], [-1.95, -1.95, 9.41], [-7.81, -15.6, 9.35], [-3.9, 0.0, 12.19], [-1.95, -1.95, 12.19], [-1.95, -1.95, 14.95], [-3.9, 0.0, 14.95], [-3.9, 0.0, 17.71], [-1.95, -1.95, 17.71], [-1.94, -1.99, 20.5], [-7.75, -15.57, 20.52], [-3.9, -3.9, 23.52], [-1.89, -1.96, 23.47], [-7.8, -11.7, 6.68], [-5.86, -13.66, 6.82], [-5.85, -13.65, 9.41], [-7.81, -11.7, 9.35], [-7.8, -11.7, 12.19], [-5.85, -13.65, 12.19], [-5.85, -13.65, 14.95], [-7.8, -11.7, 14.95], [-7.8, -11.7, 17.71], [-5.85, -13.65, 17.71], [-5.86, -13.66, 20.48], [-7.82, -11.72, 20.49], [-3.9, -0.14, 23.35], [-5.85, -13.43, 23.4], [-3.9, -11.7, 6.68], [-9.76, -13.66, 6.82], [-9.75, -13.65, 9.41], [-3.91, -11.7, 9.35], [-3.9, -11.7, 12.19], [-9.75, -13.65, 12.19], [-9.75, -13.65, 14.95], [-3.9, -11.7, 14.95], [-3.9, -11.7, 17.71], [-9.75, -13.65, 17.71], [-9.74, -13.71, 20.49], [-3.91, -11.69, 20.49], [-7.8, -0.14, 23.12], [-9.82, -13.87, 23.32], [-3.06, -8.35, 49.31], [-8.26, -8.36, 48.61], [-9.56, -10.58, 47.61], [-8.25, -8.35, 45.81], [-9.56, -10.58, 44.87], [-3.06, -8.35, 43.97], [-9.56, -10.58, 42.13], [-3.06, -8.35, 41.22], [-8.26, -8.35, 40.3], [-3.06, -8.35, 38.47], [-8.26, -8.35, 37.55], [-9.56, -10.58, 36.63], [-8.26, -8.35, 34.8], [-9.56, -10.58, 33.88], [-3.06, -8.35, 32.96], [-9.56, -10.58, 31.13], [-3.07, -8.36, 30.19], [-8.3, -8.35, 29.27], [-3.19, -8.35, 27.42], [-8.3, -8.33, 26.47], [-9.7, -10.25, 25.43], [-6.96, -10.58, 49.31], [-4.36, -10.58, 48.61], [-5.66, -12.81, 47.61], [-4.35, -10.58, 45.81], [-5.66, -12.81, 44.87], [-6.96, -10.58, 43.97], [-5.66, -12.81, 42.13], [-6.96, -10.58, 41.22], [-4.36, -10.58, 40.3], [-6.96, -10.58, 38.47], [-4.36, -10.58, 37.55], [-5.66, -12.81, 36.63], [-4.36, -10.58, 34.8], [-5.66, -12.81, 33.88], [-6.96, -10.58, 32.96], [-5.66, -12.81, 31.13], [-6.97, -10.58, 30.24], [-4.37, -10.58, 29.3], [-7.0, -10.61, 27.57], [-4.38, -10.74, 26.52], [-5.8, -13.15, 25.43], [-6.96, -15.04, 49.31], [-4.36, -15.04, 48.61], [-1.76, -1.67, 47.61], [-4.35, -15.04, 45.81], [-1.75, -1.67, 44.87], [-6.96, -15.04, 43.97], [-1.76, -1.67, 42.13], [-6.96, -15.04, 41.22], [-4.36, -15.04, 40.3], [-6.96, -15.04, 38.47], [-4.36, -15.04, 37.55], [-1.76, -1.67, 36.63], [-4.36, -15.04, 34.8], [-1.76, -1.67, 33.88], [-6.96, -15.04, 32.96], [-1.76, -1.67, 31.13], [-6.97, -15.04, 30.19], [-4.4, -15.04, 29.27], [-7.09, -15.04, 27.42], [-4.4, -15.06, 26.47], [-1.76, -1.81, 25.52], [-10.86, -12.81, 49.31], [-8.26, -12.81, 48.61], [-9.56, -15.04, 47.61], [-8.25, -12.81, 45.81], [-9.56, -15.04, 44.87], [-10.86, -12.81, 43.97], [-9.56, -15.04, 42.13], [-10.86, -12.81, 41.22], [-8.26, -12.81, 40.3], [-10.86, -12.81, 38.47], [-8.26, -12.81, 37.55], [-9.56, -15.04, 36.63], [-8.26, -12.81, 34.8], [-9.56, -15.04, 33.88], [-10.86, -12.81, 32.96], [-9.56, -15.04, 31.13], [-10.87, -12.82, 30.24], [-8.27, -12.81, 29.3], [-10.91, -12.78, 27.56], [-8.28, -12.65, 26.51], [-9.91, -14.15, 25.29], [-3.06, -3.9, 49.31], [-8.26, -3.9, 48.61], [-1.76, -6.13, 47.61], [-8.25, -3.9, 45.81], [-1.75, -6.12, 44.87], [-3.06, -3.9, 43.97], [-1.76, -6.12, 42.13], [-3.06, -3.9, 41.22], [-8.26, -3.9, 40.3], [-3.06, -3.9, 38.47], [-8.26, -3.9, 37.55], [-1.76, -6.12, 36.63], [-8.26, -3.9, 34.8], [-1.76, -6.12, 33.88], [-3.06, -3.9, 32.96], [-1.76, -6.12, 31.13], [-3.04, -3.89, 30.25], [-8.19, -3.9, 29.3], [-2.88, -3.9, 27.56], [-8.2, -3.9, 26.58], [-1.76, -5.99, 25.52], [-6.96, -1.67, 49.31], [-4.36, -1.67, 48.61], [-5.66, -3.9, 47.61], [-4.35, -1.67, 45.81], [-5.66, -3.9, 44.87], [-6.96, -1.67, 43.97], [-5.66, -3.9, 42.13], [-6.96, -1.67, 41.22], [-4.36, -1.67, 40.3], [-6.96, -1.67, 38.47], [-4.36, -1.67, 37.55], [-5.66, -3.9, 36.63], [-4.36, -1.67, 34.8], [-5.66, -3.9, 33.88], [-6.96, -1.67, 32.96], [-5.66, -3.9, 31.13], [-6.95, -1.65, 30.19], [-4.34, -1.69, 29.25], [-6.92, -1.47, 27.37], [-4.32, -1.67, 26.46], [-5.61, -3.89, 26.59], [-6.96, -6.12, 49.31], [-4.36, -6.13, 48.61], [-5.66, -8.35, 47.61], [-4.35, -6.13, 45.81], [-5.66, -8.35, 44.87], [-6.96, -6.12, 43.97], [-5.66, -8.35, 42.13], [-6.96, -6.12, 41.22], [-4.36, -6.12, 40.3], [-6.96, -6.12, 38.47], [-4.36, -6.12, 37.55], [-5.66, -8.35, 36.63], [-4.36, -6.12, 34.8], [-5.66, -8.35, 33.88], [-6.96, -6.12, 32.96], [-5.66, -8.35, 31.13], [-6.95, -6.14, 30.19], [-4.34, -6.1, 29.25], [-6.91, -6.33, 27.37], [-4.31, -6.12, 26.46], [-6.02, -9.27, 25.28]], "largest_force_eV_per_A": 0.017}, "notes_on_the_results": {"warnings": ["In r²SCAN's narrower gaps the two crystals' bands overlap, so charge that passes between them may make the offsets too small."]}, "run_times": ["structure search with the learned potential PET-MAD and D3 (259 atoms): 420 s on 16 vCPUs (AMD EPYC).", "r²SCAN+rVV10 potentials and edges of a bulk crystal in our DFT code, 2 runs (2 to 3 atoms): 4 s each on 16 vCPUs (AMD EPYC).", "HSE06 band edges of a bulk crystal in our DFT code, 2 runs (2 to 3 atoms): 5 to 9 s each on 16 vCPUs (AMD EPYC).", "r²SCAN+rVV10 relaxation of a slab in our DFT code (259 atoms): 1,730 s on 60 vCPUs (Intel Xeon).", "r²SCAN+rVV10 single point of a slab in our DFT code (259 atoms): 480 s on 60 vCPUs (AMD EPYC).", "r²SCAN+rVV10 relaxation of a slab in our DFT code, 2 runs (112 to 147 atoms): 53 to 128 s each on 16 vCPUs (AMD EPYC).", "r²SCAN+rVV10 single point of a slab in our DFT code, 2 runs (112 to 147 atoms): 39 to 89 s each on 16 vCPUs (AMD EPYC).", "r²SCAN+rVV10 relaxation of a slab in our DFT code, with no result as it stopped with an error, 2 runs: 991 to 1,010 s each on 16 vCPUs (Intel Xeon)."]}